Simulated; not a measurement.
{"series": "The 180° wall on (11-20), the armchair inversion boundary, in ZnO alloyed with Cd, in arrangement 1", "what_changes": "the share of its Zn that is replaced", "about": "These values are gathered from the members' own records, and the series may have further members that aren't given here. A pair of members is compared in the methods that have both. The methods disagree on it if two put it in opposite orders, each by more than any stated margin, and it's otherwise too close to tell if one is within that margin. Signs are counted likewise. A percentage is null where the mean size is within the margin. Agreement between methods doesn't show that they're right.", "quantities": [{"quantity": "the wall's energy, in mJ/m²", "methods_and_checks": ["Plane-wave PAW DFT at 0 K in the DFT code. The structures are r²SCAN+rVV10's, and the other methods are single points on those, scaled to their own lattices. No directly measured wall energy was found to check these against."], "members": [{"member": "8.3%", "r²SCAN+rVV10": 202.0, "r²SCAN": 182.0, "PBEsol": 176.0, "LDA": 204.0, "HSE06": 158.0}, {"member": "16.7%", "r²SCAN+rVV10": 195.0, "r²SCAN": 176.0, "PBEsol": 170.0, "LDA": 197.0, "HSE06": 154.0}, {"member": "25.0%", "r²SCAN+rVV10": 189.0, "r²SCAN": 171.0, "PBEsol": 164.0, "LDA": 190.0, "HSE06": 151.0}], "agreement": {"margin": 10.0, "all methods": {"on_each_member's_sign": {"agree": 3, "disagree": 0}, "on_each_pair's_order": {"agree": 0, "disagree": 0, "too_close_to_tell": 3}}, "r²SCAN against r²SCAN+rVV10": {"on_each_member's_sign": {"agree": 3, "disagree": 0}, "on_each_pair's_order": {"agree": 1, "disagree": 0, "too_close_to_tell": 2}, "mean_difference": -19.0, "mean_absolute_difference_as_percent_of_the_mean_size": 9.7, "mean_absolute_difference_in_changes_between_members_as_percent_of_their_mean_size": null}, "PBEsol against r²SCAN+rVV10": {"on_each_member's_sign": {"agree": 3, "disagree": 0}, "on_each_pair's_order": {"agree": 1, "disagree": 0, "too_close_to_tell": 2}, "mean_difference": -25.3, "mean_absolute_difference_as_percent_of_the_mean_size": 13.0, "mean_absolute_difference_in_changes_between_members_as_percent_of_their_mean_size": null}, "LDA against r²SCAN+rVV10": {"on_each_member's_sign": {"agree": 3, "disagree": 0}, "on_each_pair's_order": {"agree": 1, "disagree": 0, "too_close_to_tell": 2}, "mean_difference": 1.67, "mean_absolute_difference_as_percent_of_the_mean_size": 0.9, "mean_absolute_difference_in_changes_between_members_as_percent_of_their_mean_size": null}, "HSE06 against r²SCAN+rVV10": {"on_each_member's_sign": {"agree": 3, "disagree": 0}, "on_each_pair's_order": {"agree": 0, "disagree": 0, "too_close_to_tell": 3}, "mean_difference": -41.0, "mean_absolute_difference_as_percent_of_the_mean_size": 21.0, "mean_absolute_difference_in_changes_between_members_as_percent_of_their_mean_size": null}}}, {"quantity": "the mean barrier to one step of the wall, in mJ/m²", "methods_and_checks": ["Plane-wave PAW DFT at 0 K in the DFT code. The structures are r²SCAN+rVV10's, and the other methods are single points on those, scaled to their own lattices. These barriers are for a periodic cell, and none has been checked against a measurement. In AlN eight defects' effects on one changed by 100% of their mean size, on average, in a cell of twice the area. The wall was held flat, so that all the rows of atoms in one plane reverse together. A wall that moves row by row meets lower barriers."], "members": [{"member": "8.3%", "r²SCAN+rVV10": 131.0, "r²SCAN": 129.0, "PBEsol": 128.0, "LDA": 143.0, "HSE06": 129.0}, {"member": "16.7%", "r²SCAN+rVV10": 133.0, "r²SCAN": 132.0, "PBEsol": 129.0, "LDA": 143.0, "HSE06": 133.0}, {"member": "25.0%", "r²SCAN+rVV10": 119.0, "r²SCAN": 118.0, "PBEsol": 116.0, "LDA": 128.0, "HSE06": 118.0}], "agreement": {"margin": 10.0, "all methods": {"on_each_member's_sign": {"agree": 3, "disagree": 0}, "on_each_pair's_order": {"agree": 2, "disagree": 0, "too_close_to_tell": 1}}, "r²SCAN against r²SCAN+rVV10": {"on_each_member's_sign": {"agree": 3, "disagree": 0}, "on_each_pair's_order": {"agree": 2, "disagree": 0, "too_close_to_tell": 1}, "mean_difference": -1.33, "mean_absolute_difference_as_percent_of_the_mean_size": 1.0, "mean_absolute_difference_in_changes_between_members_as_percent_of_their_mean_size": null}, "PBEsol against r²SCAN+rVV10": {"on_each_member's_sign": {"agree": 3, "disagree": 0}, "on_each_pair's_order": {"agree": 2, "disagree": 0, "too_close_to_tell": 1}, "mean_difference": -3.33, "mean_absolute_difference_as_percent_of_the_mean_size": 2.6, "mean_absolute_difference_in_changes_between_members_as_percent_of_their_mean_size": null}, "LDA against r²SCAN+rVV10": {"on_each_member's_sign": {"agree": 3, "disagree": 0}, "on_each_pair's_order": {"agree": 2, "disagree": 0, "too_close_to_tell": 1}, "mean_difference": 10.3, "mean_absolute_difference_as_percent_of_the_mean_size": 8.1, "mean_absolute_difference_in_changes_between_members_as_percent_of_their_mean_size": null}, "HSE06 against r²SCAN+rVV10": {"on_each_member's_sign": {"agree": 3, "disagree": 0}, "on_each_pair's_order": {"agree": 2, "disagree": 0, "too_close_to_tell": 1}, "mean_difference": -1.0, "mean_absolute_difference_as_percent_of_the_mean_size": 0.8, "mean_absolute_difference_in_changes_between_members_as_percent_of_their_mean_size": null}}}]}